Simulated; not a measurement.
{"property": "how strain changes a point defect's energies", "host": "silicon", "formula": "Si", "defect": "an interstitial Pt", "symbol": "Pt_i", "method": "Plane-wave PAW DFT, in a supercell of 256 sites with one k-point away from Γ, Gaussian smearing of 0.01 eV and no symmetry, at 0 K and without vibrations, dispersion or spin–orbit coupling. Each charge starts from its own lowest site, structure and spin, which a search of many sites, rebonded shapes and random moves had found in r²SCAN and HSE06, without strain. HSE06 relaxed the atoms to 0.005 eV/Å without strain, and to 0.01 at each strain of the series. DD-r²SCAN and r²SCAN each moved the atoms again, without strain. Each method has its own lattice and elastic constants, and its cutoff's middle is 390 eV in HSE06, 570 eV in DD-r²SCAN and 570 eV in r²SCAN. DD-r²SCAN is a dielectric-dependent global hybrid on r²SCAN, whose 8.5% of exact exchange is the inverse of r²SCAN's optical permittivity. G₀W₀ gives only the slope of the host's gap, on r²SCAN's orbitals and lattice and among 6×6×6 k-points, and warned that its gap or screening isn't converged. Each relaxed cell was searched for lower electronic states, with an open shell's net spin held. A strained one starts from the unstrained structure and magnetic order, so another form may come lower under strain. Dipoles come from the stress less the perfect supercell's, averaged over the defect's own symmetry. Charged formation energies have Kumagai and Oba's correction, with r²SCAN's static permittivity and its slope in the strain. Their dipoles take the band edge's own slope, in place of the program's estimated offset.", "known_error": "Against measurements, and as a share of their mean size, HSE06 missed the volumes of 12 dopants in Si, Ge, GaAs and diamond by 20% on average, the pressure shifts of 16 levels in Si, Ge, GaAs and InP by 19%, and the traceless dipoles of 6 defects in Si and diamond by 26%, with every clear sign right. Most of those levels' shifts are largely the band's own. No other host was checked, and so no oxide or nitride.", "definitions": "Strain and stress are positive in tension. The conventional cell's a lies along x and its b in the plane of x and y, and tensors are listed as xx, yy, zz, yz, xz and xy. The elastic dipole is minus the formation energy's slope in the strain, with the atoms' chemical potentials fixed. The relaxation volume is that energy's slope in the pressure, where 1 Å³ is 6.24 meV/GPa. It's the crystal's change of volume at a fixed number of sites. An atom's listed neighbours are only its nearest, and may leave out bonds that are over about a tenth longer. A charged defect's values depend on where its electrons go, and have the Fermi level tied to the valence band's top unless they name the conduction band. Where a strain splits either edge, dipoles and slopes take its mean, while the series takes the highest valence state and the lowest conduction one. Under biaxial strain the crystal is a film on the named plane with a free face, and under uniaxial stress a bar along the named direction with free sides, both by linear elasticity. Slopes are for the printed orientation under each equivalent plane or direction. The series takes at each sign the one that lowers the energy most, as if the defect could turn. Each charge is oriented and turned by itself, so the difference of two charges' printed slopes needn't be a level's.", "notes": [], "host_crystal": {"space_group": "Fd-3m", "a_b_c_Å": {"HSE06": [5.439, 5.439, 5.439], "DD-r²SCAN": [5.438, 5.438, 5.438], "r²SCAN": [5.444, 5.444, 5.444]}, "volume_per_atom_Å3": {"HSE06": 20.11, "DD-r²SCAN": 20.1, "r²SCAN": 20.17}, "bulk_modulus_GPa": {"HSE06": 98, "DD-r²SCAN": 99, "r²SCAN": 97}, "elastic_constants_in_HSE06_GPa": {"C11": 169, "C12": 63, "C44": 81}, "band_gap_eV": {"HSE06": 1.14, "DD-r²SCAN": 1.13, "r²SCAN": 0.77}, "gap_under_pressure_meV_per_GPa": {"HSE06": -17.8, "DD-r²SCAN": -17.0, "r²SCAN": -17.7, "G₀W₀": -15.4}, "dipole_to_add_per_unit_charge_for_the_conduction_band_in_HSE06_eV": [-1.7, -1.7, -1.7, 0.0, 0.0, 0.0]}, "states": [{"charge": 1, "net_spin_μB": 1, "structure_in_HSE06": {"point_group_within_0.04_Å": "2/m", "in_words": "One Pt lies between the sites, with 6 Si at 2.38 to 2.42 Å. The largest moments, in μB, are 0.12 on Si, 0.12 on Si and 0.11 on Pt.", "nearest_atoms_Å": ["Pt 0.00 0.00 0.00", "Si -0.69 -0.69 2.18", "Si 0.69 0.69 -2.18", "Si -2.20 0.77 0.66", "Si -0.77 2.20 -0.66", "Si 0.77 -2.20 0.66", "Si 2.20 -0.77 -0.66"]}, "Bader_charges_and_volumes_in_HSE06": "Pt -1.45 e and 23.0 Å³", "elastic_dipole_eV": {"HSE06": [8.1, 8.1, 10.9, 0.7, 0.7, 1.6], "DD-r²SCAN": [8.2, 8.2, 11.0, 0.8, 0.8, 1.9], "r²SCAN": [8.2, 8.2, 10.8, 0.7, 0.7, 2.1]}, "relaxation_volume_Å3": {"HSE06": 14.8, "DD-r²SCAN": 14.9, "r²SCAN": 15.0}, "relaxation_volume_with_the_Fermi_level_at_the_conduction_band_Å3": {"HSE06": 11.9, "DD-r²SCAN": 12.1, "r²SCAN": 12.2}, "slopes_of_the_formation_energy": {"meV_per_%_of_biaxial_strain": {"(0 0 1)": {"HSE06": -81, "DD-r²SCAN": -84, "r²SCAN": -84}, "(0 1 0), (1 0 0)": {"HSE06": -130, "DD-r²SCAN": -132, "r²SCAN": -130}}, "meV_per_%_of_strain_under_uniaxial_stress": {"[1 1 0]": {"HSE06": -56, "DD-r²SCAN": -60, "r²SCAN": -62}, "[1 -1 0]": {"HSE06": -21, "DD-r²SCAN": -19, "r²SCAN": -17}, "[1 0 -1], [0 1 -1]": {"HSE06": -53, "DD-r²SCAN": -53, "r²SCAN": -54}, "[0 1 1], [1 0 1]": {"HSE06": -69, "DD-r²SCAN": -70, "r²SCAN": -68}}}}, {"charge": 0, "net_spin_μB": 0, "structure_in_HSE06": {"point_group_within_0.04_Å": "-3m", "in_words": "One Pt lies between the sites, with 6 Si at 2.40 Å.", "nearest_atoms_Å": ["Pt 0.00 0.00 0.00", "Si -2.17 0.72 0.72", "Si -0.72 2.17 -0.72", "Si -0.72 -0.72 2.17", "Si 0.72 0.72 -2.17", "Si 0.72 -2.17 0.72", "Si 2.17 -0.72 -0.72"]}, "Bader_charges_and_volumes_in_HSE06": "Pt -1.43 e and 22.7 Å³", "elastic_dipole_eV": {"HSE06": [8.4, 8.4, 8.4, -0.4, -0.4, -0.4], "DD-r²SCAN": [8.6, 8.6, 8.6, -0.3, -0.3, -0.3], "r²SCAN": [8.5, 8.5, 8.5, -0.3, -0.3, -0.3]}, "relaxation_volume_Å3": {"HSE06": 13.7, "DD-r²SCAN": 13.9, "r²SCAN": 14.0}, "slopes_of_the_formation_energy": {"meV_per_%_of_biaxial_strain": {"(0 0 1), (0 1 0), (1 0 0)": {"HSE06": -105, "DD-r²SCAN": -108, "r²SCAN": -107}}, "meV_per_%_of_strain_under_uniaxial_stress": {"[1 1 0], [0 1 1], [1 0 1]": {"HSE06": -45, "DD-r²SCAN": -48, "r²SCAN": -48}, "[1 -1 0], [1 0 -1], [0 1 -1]": {"HSE06": -53, "DD-r²SCAN": -53, "r²SCAN": -53}}}}], "levels": [{"transition": "(+1/0)", "notes": ["In r²SCAN it lies outside the gap."], "above_the_valence_band_eV": {"HSE06": 0.03, "DD-r²SCAN": 0.03, "r²SCAN": -0.11}, "growth_of_its_distance_from_the_valence_band_meV_per_GPa": {"HSE06": -7, "DD-r²SCAN": -6, "r²SCAN": -6}, "growth_of_its_distance_from_the_conduction_band_meV_per_GPa": {"HSE06": -11, "DD-r²SCAN": -11, "r²SCAN": -12}}], "agreement_of_the_methods": "Each of the defect's volumes and slopes has 3 methods. Of the 14 that aren't close to zero, they agree on every sign, and their range is a median 3% of the largest size. They agree on the order of the charges' volumes.", "series_in_HSE06": {"hydrostatic_pressure": {"volume_change_%": [-1.5, 0.0, 1.5], "pressure_GPa": [1.52, 0.0, -1.42], "band_gap_eV": [1.109, 1.136, 1.162], "charge_+1": {"change_in_formation_energy_meV": [139, 0, -132], "the_same_at_the_conduction_band_meV": [112, 0, -106], "mean_distance_from_Pt_to_its_6_nearest_Si_Å": [2.4, 2.408, 2.416]}, "charge_0": {"change_in_formation_energy_meV": [129, 0, -122], "mean_distance_from_Pt_to_its_6_nearest_Si_Å": [2.393, 2.401, 2.408]}, "(+1/0)_above_the_valence_band_eV": [0.021, 0.031, 0.041]}, "biaxial_strain_on_(0 0 1)_unless_another_is_named": {"strain_%": [-2.0, -1.0, 0.0, 1.0, 2.0], "stress_GPa": [-3.92, -1.9, 0.0, 1.8, 3.49], "volume_change_per_unit_strain": 1.26, "band_gap_eV": [0.89, 1.015, 1.136, 0.965, 0.799], "rise_of_the_valence_top_beyond_its_mean_slope_meV": [97, 46, 0, 86, 169], "what_spin–orbit_coupling_would_add_to_that_rise_meV": [0, 0, 0, -14, -16], "charge_+1": {"plane": ["(0 0 1)", "(0 0 1)", null, "(0 1 0)", "(0 1 0)"], "change_in_formation_energy_meV": [253, 126, 0, -51, -106], "the_same_at_the_conduction_band_meV": [7, 5, 0, -222, -443], "mean_distance_from_Pt_to_its_6_nearest_Si_Å": [2.396, 2.402, 2.408, 2.415, 2.422]}, "charge_0": {"change_in_formation_energy_meV": [218, 107, 0, -104, -204], "mean_distance_from_Pt_to_its_6_nearest_Si_Å": [2.389, 2.395, 2.401, 2.407, 2.413]}, "(+1/0)_above_the_valence_band_eV": [-0.004, 0.013, 0.031, -0.021, -0.066], "notes": ["At -2%, +1% and +2%, (+1/0) lies in the valence band, so the charge +1 isn't stable in the gap there, though the supercell holds it."]}, "uniaxial_stress_along_[1 1 0]_unless_another_is_named": {"strain_%": [-1.0, 0.0, 1.0], "stress_GPa": [-1.76, 0.0, 1.7], "volume_change_per_unit_strain": 0.59, "band_gap_eV": [1.027, 1.136, 1.048], "rise_of_the_valence_top_beyond_its_mean_slope_meV": [74, 0, 40], "what_spin–orbit_coupling_would_add_to_that_rise_meV": [-13, 0, -5], "charge_+1": {"direction": ["[1 -1 0]", null, "[0 1 1]"], "change_in_formation_energy_meV": [91, 0, -37], "the_same_at_the_conduction_band_meV": [-18, 0, -125], "mean_distance_from_Pt_to_its_6_nearest_Si_Å": [2.403, 2.408, 2.411]}, "charge_0": {"direction": ["[1 1 0]", null, "[1 -1 0]"], "change_in_formation_energy_meV": [44, 0, -52], "mean_distance_from_Pt_to_its_6_nearest_Si_Å": [2.4, 2.401, 2.406]}, "(+1/0)_above_the_valence_band_eV": [-0.016, 0.031, 0.016], "notes": ["At -1%, (+1/0) lies in the valence band, so the charge +1 isn't stable in the gap there, though the supercell holds it."]}}, "run_times": ["HSE06 relaxation and search for lower states of the perfect supercell, in the DFT code (256 atoms): 30 s on one H200.", "HSE06 relaxation and search for lower states, in the DFT code, 2 runs (257 atoms): 52 to 70 s each on one H200.", "HSE06 relaxations and searches for lower states under strain of the perfect supercell, in the DFT code, 3 runs (256 atoms): 59 to 105 s each on one H100.", "HSE06 relaxations and searches for lower states under strain of the perfect supercell, in the DFT code, 3 runs (256 atoms): 61 to 65 s each on one H200.", "HSE06 relaxations and searches for lower states under strain, in the DFT code, 2 runs (257 atoms): 274 to 278 s each on one H200.", "DD-r²SCAN relaxation and search for lower states of the perfect supercell, in the DFT code (256 atoms): 62 s on one H200.", "DD-r²SCAN relaxation and search for lower states, in the DFT code, 2 runs (257 atoms): 71 to 102 s each on one H200.", "r²SCAN relaxation and search for lower states of the perfect supercell, in the DFT code (256 atoms): 229 s on 16 vCPUs (AMD EPYC).", "r²SCAN relaxation and search for lower states, in the DFT code, 2 runs (257 atoms): 314 to 493 s each on 16 vCPUs (AMD EPYC)."]}